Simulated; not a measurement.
{"series": "Ordered monolayers: R = dodecyl; bare monoclinic ZrO₂(-111); 4.51 molecules per nm²", "what_changes": "the head", "about": "These values are gathered from the members' own records, and the series may have further members that aren't given here. A pair of members is compared in the methods that have both. The methods disagree on it if two put it in opposite orders, each by more than any stated margin, and it's otherwise too close to tell if one is within that margin. Signs are counted likewise. A percentage is null where the mean size is within the margin. Agreement between methods doesn't show that they're right.", "quantities": [{"quantity": "the energy of the equation, per molecule, in eV", "methods_and_checks": ["Plane-wave PAW DFT in VASP 6.6.1, at 0 K with no vibrations. rev-vdW-DF2 relaxed the structures, and r²SCAN+rVV10, optB88-vdW and BEEF-vdW are single points on those. These calculations missed our marks against measured monolayers, as their changes of work function are off by 69 to 87%, mostly too negative, and their energies are unchecked. A second, harder search of 55 random layers found a packing over 0.1 eV lower for 3 of them, by up to 0.3 eV (16%). It moved their changes of work function, which depend strongly on the packing, by about 0.14 eV (12%) on average, and by up to 1.6 eV."], "members": [{"member": "R–COOH → RCOO* + H*", "rev-vdW-DF2": -2.83, "r²SCAN+rVV10": -3.06, "optB88-vdW": -3.37, "BEEF-vdW": -2.13}, {"member": "R–NH₂ → RNH₂*", "rev-vdW-DF2": -1.87, "r²SCAN+rVV10": -1.99, "optB88-vdW": -2.34, "BEEF-vdW": -1.26}, {"member": "R–OH → RO* + H*", "note": "Protons moved as it relaxed. In each cell the molecules have given 1 to the face, where by the equation they give 2. The values are of the relaxed structure.", "rev-vdW-DF2": -2.19, "r²SCAN+rVV10": -2.36, "optB88-vdW": -2.67, "BEEF-vdW": -1.51}, {"member": "R–PO(OH)₂ → RPO₃H* + H*", "note": "A proton has passed between the cell's heads, which hold 0 and 2 acidic H, so the equation gives only their average form.", "rev-vdW-DF2": -3.39, "r²SCAN+rVV10": -3.68, "optB88-vdW": -3.93, "BEEF-vdW": -2.51}, {"member": "R–SO₃H → RSO₃* + H*", "rev-vdW-DF2": -3.1, "r²SCAN+rVV10": -3.42, "optB88-vdW": -3.65, "BEEF-vdW": -2.34}], "agreement": {"margin": 0.1, "all methods": {"on_each_member's_sign": {"agree": 5, "disagree": 0}, "on_each_pair's_order": {"agree": 10, "disagree": 0}}, "r²SCAN+rVV10 against rev-vdW-DF2": {"on_each_member's_sign": {"agree": 5, "disagree": 0}, "on_each_pair's_order": {"agree": 10, "disagree": 0}, "mean_difference": -0.226, "mean_absolute_difference_as_percent_of_the_mean_size": 8.4, "mean_absolute_difference_in_changes_between_members_as_percent_of_their_mean_size": 13.2}, "optB88-vdW against rev-vdW-DF2": {"on_each_member's_sign": {"agree": 5, "disagree": 0}, "on_each_pair's_order": {"agree": 10, "disagree": 0}, "mean_difference": -0.516, "mean_absolute_difference_as_percent_of_the_mean_size": 19.3, "mean_absolute_difference_in_changes_between_members_as_percent_of_their_mean_size": 5.6}, "BEEF-vdW against rev-vdW-DF2": {"on_each_member's_sign": {"agree": 5, "disagree": 0}, "on_each_pair's_order": {"agree": 10, "disagree": 0}, "mean_difference": 0.726, "mean_absolute_difference_as_percent_of_the_mean_size": 27.1, "mean_absolute_difference_in_changes_between_members_as_percent_of_their_mean_size": 15.7}}}, {"quantity": "the change of work function, in eV", "methods_and_checks": ["Plane-wave PAW DFT in VASP 6.6.1, at 0 K with no vibrations. rev-vdW-DF2 relaxed the structures, and r²SCAN+rVV10, optB88-vdW and BEEF-vdW are single points on those. These calculations missed our marks against measured monolayers, as their changes of work function are off by 69 to 87%, mostly too negative, and their energies are unchecked. A second, harder search of 55 random layers found a packing over 0.1 eV lower for 3 of them, by up to 0.3 eV (16%). It moved their changes of work function, which depend strongly on the packing, by about 0.14 eV (12%) on average, and by up to 1.6 eV."], "members": [{"member": "R–COOH → RCOO* + H*", "rev-vdW-DF2": -1.31, "r²SCAN+rVV10": -1.28, "optB88-vdW": -1.29, "BEEF-vdW": -1.18}, {"member": "R–NH₂ → RNH₂*", "rev-vdW-DF2": -2.38, "r²SCAN+rVV10": -2.39, "optB88-vdW": -2.39, "BEEF-vdW": -2.36}, {"member": "R–OH → RO* + H*", "note": "Protons moved as it relaxed. In each cell the molecules have given 1 to the face, where by the equation they give 2. The values are of the relaxed structure.", "rev-vdW-DF2": -1.47, "r²SCAN+rVV10": -1.43, "optB88-vdW": -1.47, "BEEF-vdW": -1.4}, {"member": "R–PO(OH)₂ → RPO₃H* + H*", "note": "A proton has passed between the cell's heads, which hold 0 and 2 acidic H, so the equation gives only their average form.", "rev-vdW-DF2": -1.06, "r²SCAN+rVV10": -1.0, "optB88-vdW": -1.05, "BEEF-vdW": -0.95}, {"member": "R–SO₃H → RSO₃* + H*", "rev-vdW-DF2": -0.44, "r²SCAN+rVV10": -0.35, "optB88-vdW": -0.43, "BEEF-vdW": -0.31}], "agreement": {"margin": 0.3, "all methods": {"on_each_member's_sign": {"agree": 5, "disagree": 0}, "on_each_pair's_order": {"agree": 8, "disagree": 0, "too_close_to_tell": 2}}, "r²SCAN+rVV10 against rev-vdW-DF2": {"on_each_member's_sign": {"agree": 5, "disagree": 0}, "on_each_pair's_order": {"agree": 8, "disagree": 0, "too_close_to_tell": 2}, "mean_difference": 0.042, "mean_absolute_difference_as_percent_of_the_mean_size": 3.5, "mean_absolute_difference_in_changes_between_members_as_percent_of_their_mean_size": 5.4}, "optB88-vdW against rev-vdW-DF2": {"on_each_member's_sign": {"agree": 5, "disagree": 0}, "on_each_pair's_order": {"agree": 8, "disagree": 0, "too_close_to_tell": 2}, "mean_difference": 0.006, "mean_absolute_difference_as_percent_of_the_mean_size": 0.8, "mean_absolute_difference_in_changes_between_members_as_percent_of_their_mean_size": 1.6}, "BEEF-vdW against rev-vdW-DF2": {"on_each_member's_sign": {"agree": 5, "disagree": 0}, "on_each_pair's_order": {"agree": 8, "disagree": 0, "too_close_to_tell": 2}, "mean_difference": 0.092, "mean_absolute_difference_as_percent_of_the_mean_size": 6.9, "mean_absolute_difference_in_changes_between_members_as_percent_of_their_mean_size": 6.5}}}]}